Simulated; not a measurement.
{"film": "amorphous Ga–Zn oxide (Ga:Zn = 5:1)", "defect": "two H in an oxygen vacancy", "series": "Pairs of H in oxygen vacancies in amorphous Ga–Zn oxide (Ga:Zn = 5:1), from site to site", "method": "Plane-wave PAW DFT in our DFT code, at the one k-point (¼, ¼, ¼) and at the film's own fixed lattice. r²SCAN found the structures, with the middle of a smooth cutoff at 330 eV in the searches and then at 540 eV. HSE06, DD-PBE0 and HISS are single points at those structures, at 510 eV. DD-PBE0 has 1/ε∞ = 0.309 of exact exchange, by the film's calculated ε∞, and HISS is a double range-separated hybrid. An even number of electrons was relaxed without spin, and then tested for a lower magnetic state in r²SCAN, but in the hybrids only at saddles with a narrow gap. \"HSE06, relaxed\" is no single point, but has each structure converged again in HSE06. At each charge DFT relaxed starting structures about the site, and for a full shell that stayed there a learned potential proposed more. The lowest form at the site was taken, which needn't be the lowest in the cell. Where hops were searched, it then settled, step by step, into any lower minimum that it reaches with its electrons kept, either over less than 0.2 eV or, if that minimum is no hop away, by a way no higher than its lowest hop. Values are for the settled form unless they say otherwise. At charge 0 only forms with both H on metals were searched, and others may lie lower. At +2, which was searched less widely, the pair is H₂, or one H on metal with a hydroxyl near it. A hop moves an O or H by over 1.5 Å to another site, or changes what an H is bonded to. It keeps any trapped electrons at every minimum and saddle on its way, and in r²SCAN has a barrier back of at least 0.15 eV. Its barrier is r²SCAN's highest saddle over the start, with no zero-point energy or correction for images. Where it has several, those within 0.1 eV of that one were tested too, and some lower ones, as where its prefactor is large. Its rate adds the waiting time over any of them that lengthens the wait by a quarter or more in some method. An untested one may still be the slowest. A rate is along that one way, and counts no time in any minimum but the start. A hop's end may fall further. A single hop may be undone, so these aren't the activation energies of diffusion. Climbing-image nudged elastic bands (NEBs) ran towards the likeliest neighbouring minima. A saddle was sought at each hump, and any that converged was relaxed down both sides, until saddles, or NEBs with no hump, joined the two ends, or a few rounds had run. The lowest hops found are given, with each sort of end in turn. Rates are from harmonic transition-state theory with quantum modes and no thermal expansion, times Skodje and Truhlar's tunnelling factor for a parabolic barrier. A prefactor is one saddle's rate divided by exp(−barrier/kT), so it includes the zero-point energy, which the barrier leaves out. Every method's rate has r²SCAN's prefactor, in which any other mode within 15 cm⁻¹ of zero counts as 15. The modes are the whole cell's, at the lower cutoff. Structures and charges are r²SCAN's. In, Ga and Zn count as bonded to O within 2.65, 2.35 and 2.5 Å, and to H within 2.45, 2.2 and 2.25. A bond to O is broken or made if it passes that by 0.15 Å on both sides. Coordinates are in Å from the O, the vacant site, the H or the middle of two H.", "film's_making": "The film is modelled by 8 cubic, periodic and stoichiometric cells of 174 atoms, with no surface and no hydrogen of their own. A learned potential cooled each from a melt, at 10 K/ps from 1,900 to 700 K, at no pressure. r²SCAN relaxed the cells to zero pressure, though a cube keeps a shear stress of about 1 GPa, and aged them: it put a vacancy (neutral, and +2) or a proton at each O, or a hydride beside each metal atom, relaxed, undid that and relaxed again, and kept any form that was over 0.04 eV lower with no O–O or metal–metal bond. A wider search can still find lower ones. A sputtered or ALD film isn't made so, and its structure may differ.", "known_errors": "At 34 sites r²SCAN's search was repeated with twice the effort and another seed. Of their 50 lowest barriers, 37 stayed within 0.05 eV. The rest moved by a median of 24%, and three several-fold, mostly as the defect began in another form. At the full cutoff and with opposite finite differences, 12 hops' r²SCAN prefactors moved by 0.08 of a decade (root mean square; 20%), but the harmonic approximation itself wasn't tested. Converged again in cells eight times as large, in r²SCAN at the lower cutoff, 61 barriers moved by 0.10 eV (root mean square; 12% of their mean), and most where the defect rearranges the film widely. Nine more had saddles whose filled level lay over r²SCAN's conduction edge or within 0.3 eV of it, and at least four of those ionised. Even with their electrons kept at the defect, the nine fell by 25% on average (17% in HSE06 at those structures), and two by over 75%. At the same structures, 31 r²SCAN barriers differed in VASP by 0.05 eV (root mean square; 6%). Against the RPA at the same structures, 36 barriers of defects with H were on average 12% lower in r²SCAN, and 7 to 8% in HSE06 and DD-PBE0, while HISS's scattered by 12%. For 24 of bare vacancies, the root mean square difference was 5% in HSE06 and DD-PBE0, 10% in r²SCAN and 14% in HISS.", "lab_check": "We found no measured barrier or rate that is known to be this defect's, so these values are unchecked. Models of films' anneals and transistors' drift that were built on like calculations have missed their tests against measurements.", "cell": {"atoms": "Ga60 Zn12 O102", "side_Å": 12.78, "film's_density_g/cm³": 5.2}, "site": "cell 4, site 169 (Ga3), an O that was chosen at random, apart from its cell's others, but its defect then led to a lower form of the cell, in which it needn't be a typical one", "charges": [{"charge": "0", "start": {"vacant_O_site_in_the_perfect_film": {"its_metals_(and_how_many_O_each_has)": "Ga at 1.84 Å (4 O), Ga at 1.94 Å (5 O), Ga at 2.07 Å (5 O)", "Bader_charge_e": -1.3, "electron's_potential_energy_over_the_mean_at_O_eV": 0.5}, "hydrogen_is": "two H on metals", "hydrogen": [{"nearest_O_Å": 2.477, "its_metals": "Ga at 1.53 Å (4 O)", "other_H_Å": 2.487, "Bader_charge_e": -0.36}, {"nearest_O_Å": 2.313, "its_metals": "Ga at 1.52 Å (3 O)", "other_H_Å": 2.487, "Bader_charge_e": -0.36}]}, "search": "31 relaxations at neighbouring places, 20 NEBs and 24 saddles", "hops": [{"hop": "H moves among the metals", "saddles_on_the_way": 1, "H_moves_Å": [1.73, 1.76], "film's_change": {"furthest_move": "Zn by 1.24 Å", "move_over_0.5_Å": "1 Zn, 3 Ga and 2 O", "bonds_broken": "3 Ga–O and 4 Zn–O", "bonds_made": "5 Ga–O and 3 Zn–O"}, "saddle": {"its_unstable_mode_moves_most": "Ga", "hydrogen": [{"nearest_O_Å": 2.395, "its_metals": "Ga at 1.64 Å (3 O), Ga at 2.08 Å (4 O)", "other_H_Å": 2.434, "Bader_charge_e": -0.44}, {"nearest_O_Å": 2.386, "its_metals": "Ga at 1.65 Å (4 O), Ga at 1.88 Å (3 O)", "other_H_Å": 2.434, "Bader_charge_e": -0.46}], "atoms_within_3.5_Å_of_the_moving_H_xyz": "H 0.00 0.00 0.00; Ga 1.59 -0.38 0.24; Ga -1.42 -1.24 -0.03; O 1.63 0.50 -1.67; H -0.30 -2.38 -0.41; O -1.60 -0.55 1.76; O 1.14 -1.13 1.98; O -1.27 2.29 0.46; Ga -1.27 1.29 2.02; O -2.62 -0.31 -1.07; O 2.43 -1.80 -0.60; O 2.87 0.63 1.19; O 0.30 1.86 2.68; Ga 2.03 2.21 -1.40; Ga -0.44 -1.69 2.82", "imaginary_wavenumber_cm⁻¹": 123}, "end": {"hydrogen_is": "two H on metals", "hydrogen": [{"nearest_O_Å": 2.737, "its_metals": "Ga at 1.53 Å (3 O)", "other_H_Å": 2.574, "Bader_charge_e": -0.35}, {"nearest_O_Å": 2.48, "its_metals": "Ga at 1.54 Å (3 O)", "other_H_Å": 2.574, "Bader_charge_e": -0.41}]}, "end_over_the_start_eV": {"r²SCAN": 0.57, "HSE06": 0.65, "DD-PBE0": 0.7, "HISS": 0.76, "HSE06, relaxed": 0.66}, "barrier_eV": {"r²SCAN": 0.93, "HSE06": 1.01, "DD-PBE0": 1.1, "HISS": 1.27, "HSE06, relaxed": 1.01}, "barrier's_range_across_methods": {"eV": 0.34, "percent_of_their_mean": 32}, "zero-point_change_eV": -0.08, "rates": {"100 °C": {"prefactor_THz": 140.0, "log10_of_the_rate_per_second": {"r²SCAN": 1.5, "HSE06": 0.5, "DD-PBE0": -0.7, "HISS": -3.0, "HSE06, relaxed": 0.5}, "range_in_decades": 4.6, "H's_rate_over_D's": 1.3}, "250 °C": {"prefactor_THz": 83.0, "log10_of_the_rate_per_second": {"r²SCAN": 4.9, "HSE06": 4.2, "DD-PBE0": 3.4, "HISS": 1.7, "HSE06, relaxed": 4.2}, "range_in_decades": 3.3, "H's_rate_over_D's": 1.2}, "400 °C": {"prefactor_THz": 64.0, "log10_of_the_rate_per_second": {"r²SCAN": 6.8, "HSE06": 6.2, "DD-PBE0": 5.6, "HISS": 4.3, "HSE06, relaxed": 6.2}, "range_in_decades": 2.5, "H's_rate_over_D's": 1.2}}}, {"hop": "from two H on metals to H₂", "saddles_on_the_way": 2, "H_moves_Å": [1.42, 3.22], "film's_change": {"furthest_move": "Zn by 1.32 Å", "move_over_0.5_Å": "1 Zn, 3 Ga and 2 O", "bonds_broken": "5 Ga–O and 1 Zn–O", "bonds_made": "3 Ga–O and 1 Zn–O"}, "saddle": {"its_unstable_mode_moves_most": "H", "hydrogen": [{"nearest_O_Å": 2.511, "its_metals": "Ga at 1.73 Å (4 O)", "other_H_Å": 0.937, "Bader_charge_e": -0.26}, {"nearest_O_Å": 2.456, "its_metals": "Ga at 1.87 Å (3 O), Ga at 2.14 Å (4 O)", "other_H_Å": 0.937, "Bader_charge_e": 0.05}], "atoms_within_3.5_Å_of_the_moving_H_xyz": "H 0.00 0.00 0.00; H 0.36 -0.87 -0.01; Ga -1.35 1.26 0.28; Ga -0.89 -1.79 0.75; O -2.28 -0.56 0.73; O 2.59 0.28 0.02; Ga 1.93 1.73 0.95; O -0.44 -1.12 2.73; O 1.61 2.54 -0.72; O 1.09 1.47 2.54; Ga -0.44 0.67 3.11; O -1.35 -2.75 -0.99; Ga 2.58 0.96 -1.74; O -1.69 1.82 2.22; O 0.06 -3.37 0.95", "imaginary_wavenumber_cm⁻¹": 469}, "end": {"hydrogen_is": "H₂", "hydrogen": [{"nearest_O_Å": 2.578, "other_H_Å": 0.744, "Bader_charge_e": 0.03}, {"nearest_O_Å": 2.654, "other_H_Å": 0.744, "Bader_charge_e": -0.04}], "trapped_electrons": {"of_the_highest_filled_level": "Ga with 3 O has 39% (and gains 0.98 e), Ga with 4 O has 8% (and gains 0.19 e)", "closest_of_those_metals": "Ga–Ga at 2.86 Å, against 3.28 in the perfect film"}}, "end_over_the_start_eV": {"r²SCAN": 0.75, "HSE06": 0.85, "DD-PBE0": 0.98, "HISS": 1.16, "HSE06, relaxed": 0.84}, "barrier_eV": {"r²SCAN": 1.34, "HSE06": 1.41, "DD-PBE0": 1.5, "HISS": 1.61, "HSE06, relaxed": 1.41}, "barrier's_range_across_methods": {"eV": 0.28, "percent_of_their_mean": 19}, "zero-point_change_eV": -0.05, "rates": {"100 °C": {"prefactor_THz": 59.0, "log10_of_the_rate_per_second": {"r²SCAN": -4.3, "HSE06": -5.3, "DD-PBE0": -6.6, "HISS": -8.0, "HSE06, relaxed": -5.3}, "range_in_decades": 3.7, "H's_rate_over_D's": 1.8}, "250 °C": {"prefactor_THz": 39.0, "log10_of_the_rate_per_second": {"r²SCAN": 0.7, "HSE06": 0.0, "DD-PBE0": -0.9, "HISS": -1.9, "HSE06, relaxed": 0.0}, "range_in_decades": 2.7, "H's_rate_over_D's": 1.6}, "400 °C": {"prefactor_THz": 32.0, "log10_of_the_rate_per_second": {"r²SCAN": 3.5, "HSE06": 2.9, "DD-PBE0": 2.2, "HISS": 1.4, "HSE06, relaxed": 2.9}, "range_in_decades": 2.1, "H's_rate_over_D's": 1.5}}}, {"hop": "from two H on metals to one H on metal and a hydroxyl", "saddles_on_the_way": 2, "H_moves_Å": [2.37, 0.18], "film's_change": {"furthest_move": "Zn by 1.27 Å", "move_over_0.5_Å": "1 Zn, 3 Ga and 3 O", "bonds_broken": "6 Ga–O and 1 Zn–O", "bonds_made": "2 Ga–O and 1 Zn–O"}, "saddle": {"its_unstable_mode_moves_most": "H", "hydrogen": [{"nearest_O_Å": 1.324, "next_O_Å": 2.63, "between_those_O_Å": 3.47, "nearest_O's_metals": "Ga at 1.80 Å (4 O), Ga at 1.84 Å (4 O)", "its_metals": "Ga at 1.68 Å (3 O)", "other_H_Å": 3.092, "Bader_charge_e": 0.15}, {"nearest_O_Å": 2.3, "its_metals": "Ga at 1.53 Å (3 O)", "other_H_Å": 3.092, "Bader_charge_e": -0.37}], "atoms_within_3.5_Å_of_the_moving_H_xyz": "H 0.00 0.00 0.00; O -0.28 0.11 1.29; Ga -0.48 -0.64 -1.47; Ga -0.32 1.91 1.44; O 0.27 -2.41 -1.03; O -2.31 0.58 -1.27; Ga 0.67 -0.82 2.55; O 1.19 2.60 0.72; Ga -1.54 2.26 -1.43; H -0.12 2.38 -1.97; O 1.54 -2.17 1.65; Ga 0.27 -3.08 0.64; O 3.25 -0.51 0.40; O -1.58 2.90 0.39; O -1.27 -2.72 1.67; O 2.62 1.30 -1.81", "imaginary_wavenumber_cm⁻¹": 995}, "end": {"hydrogen_is": "one H on metal and a hydroxyl", "hydrogen": [{"nearest_O_Å": 0.986, "next_O_Å": 2.65, "between_those_O_Å": 3.4, "nearest_O's_metals": "Ga at 1.86 Å (4 O), Ga at 1.91 Å (4 O)", "other_H_Å": 3.529, "Bader_charge_e": 0.56}, {"nearest_O_Å": 2.234, "its_metals": "Ga at 1.52 Å (3 O)", "other_H_Å": 3.529, "Bader_charge_e": -0.37}], "trapped_electrons": {"of_the_highest_filled_level": "Ga with 2 O has 43% (and gains 1.16 e)"}}, "end_over_the_start_eV": {"r²SCAN": 1.33, "HSE06": 1.25, "DD-PBE0": 1.29, "HISS": 1.34, "HSE06, relaxed": 1.25}, "barrier_eV": {"r²SCAN": 1.66, "HSE06": 1.68, "DD-PBE0": 1.74, "HISS": 1.81, "HSE06, relaxed": 1.68}, "barrier's_range_across_methods": {"eV": 0.15, "percent_of_their_mean": 9}, "zero-point_change_eV": -0.05, "rates": {"100 °C": {"prefactor_THz": 150.0, "log10_of_the_rate_per_second": {"r²SCAN": -8.3, "HSE06": -8.5, "DD-PBE0": -9.3, "HISS": -10.3, "HSE06, relaxed": -8.5}, "range_in_decades": 2.0, "H's_rate_over_D's": 2.9}, "250 °C": {"prefactor_THz": 80.0, "log10_of_the_rate_per_second": {"r²SCAN": -2.1, "HSE06": -2.3, "DD-PBE0": -2.9, "HISS": -3.6, "HSE06, relaxed": -2.3}, "range_in_decades": 1.4, "H's_rate_over_D's": 2.1}, "400 °C": {"prefactor_THz": 60.0, "log10_of_the_rate_per_second": {"r²SCAN": 1.3, "HSE06": 1.2, "DD-PBE0": 0.8, "HISS": 0.2, "HSE06, relaxed": 1.2}, "range_in_decades": 1.1, "H's_rate_over_D's": 1.8}}}]}], "note_on_the_runs": "A run of rough relaxations has up to four, with the time of all and the steps of the longest.", "run_times": ["rough r²SCAN relaxations of a search, in our DFT code, 24 runs (175 atoms): 358 to 2,022 s each on 4 vCPUs (AMD EPYC, Intel Xeon).", "rough r²SCAN bands, with their saddles and descents, in our DFT code, 33 runs (175 atoms): 225 to 4,038 s each on 4 vCPUs (AMD EPYC, Intel Xeon).", "rough r²SCAN bands, with their saddles and descents, in our DFT code, 5 runs (175 atoms): 302 to 1,275 s each on 8 vCPUs (AMD EPYC, Intel Xeon).", "rough r²SCAN relaxations of a search, in our DFT code, 8 runs (175 atoms): 18 to 56 s each on one H100.", "rough r²SCAN bands, with their saddles and descents, in our DFT code, 20 runs (175 atoms): 16 to 62 s each on one H100.", "r²SCAN saddle search and single point, in our DFT code, 3 runs (175 atoms): 13 to 23 s each on one H100.", "single points in HSE06, DD-PBE0, HISS, with the search for lower states, in our DFT code, 6 runs (175 atoms): 37 to 63 s each on one H100.", "HSE06 saddle search and single point, in our DFT code, 3 runs (175 atoms): 25 s each on one H100.", "r²SCAN relaxation and single point, in our DFT code, 3 runs (175 atoms): 13 to 19 s each on one H100.", "HSE06 relaxation and single point, in our DFT code, 3 runs (175 atoms): 21 to 25 s each on one H100.", "the whole cell's rough r²SCAN force constants, by finite differences, in our DFT code, 4 runs (175 atoms): 174 to 191 s each on one H100."]}